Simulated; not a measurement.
{"series": "Clusters of 3 atoms on Ta(110)", "what_changes": "the metal", "about": "These values are gathered from the members' own records, and the series may have further members that aren't given here. A pair of members is compared in the methods that have both. The methods disagree on it if two put it in opposite orders, each by more than any stated margin, and it's otherwise too close to tell if one is within that margin. Signs are counted likewise. A percentage is null where the mean size is within the margin. Agreement between methods doesn't show that they're right.", "quantities": [{"quantity": "binding per atom, against lone adatoms, in eV", "methods_and_checks": ["Slab DFT in our DFT code, on the lowest flat and heaped clusters that a search with learned potentials and DFT found. Each semilocal method relaxed those, and any hybrid's or VASP's values are single points. A positive binding is a gain. One that breaks or much stretches a bond of the slab counts as reacted, and is used only where no other was found, or where most clusters react. A cluster is heaped if an atom sits on top of others, or stands over 1.2 Å above one and clearly further from the slab, so an upright one counts. Any other is called flat, and can be tilted, puckered or even three-dimensional. Either may be a saddle. This method missed our own marks against measurements. In r²SCAN+rVV10, dimers' binding on metals had a median error of 47% (0.09 eV; always guessing the measured median gives 34%), too strong in 6 of 14, with the right sign in 10 of 11 changes over 0.1 eV. Lone atoms' binding, nearly all on metals, had a median error of 26% (0.53 eV; always guessing the measured median gives 15%), too strong in 21 of 26, with the right sign in 48 of 62 changes over 0.1 eV. Whether the flat cluster of six is the lower gave the observed wetting in 50 of 59 pairs, and wrongly said 'wets' in 9 and 'does not wet' in 0, while guessing that metals alone are wetted gets 50. No nitride, silica or passivated face was among these. The search can miss a form's lowest cluster, and the slab, its mesh or a sheet's cell can be too small. A search of twice the effort from another seed, on 25 random pairs whose surface mostly stays intact, ended over 0.1 eV lower for 8 of 129 structures and as much higher for 1 (by at most 1.2 eV, or 11% of that one's binding against free atoms). It found 6 forms that the first hadn't, and missed 3. With a denser mesh (and a metal one layer thicker) or a wider sheet, the binding per atom of 12 clusters of four against free atoms moved by at most 0.09 eV (2%). Heaped less flat moved by at most 0.11 eV (10% of its mean size), but for one case whose new search missed the lowest heap, by 2.0 eV."], "members": [{"member": "Ag", "r²SCAN+rVV10": 0.01, "RPBE": -0.04, "PBEsol": 0.03}, {"member": "Al", "r²SCAN+rVV10": 0.24, "RPBE": 0.23, "PBEsol": 0.28}, {"member": "Au", "r²SCAN+rVV10": -0.03, "RPBE": -0.08, "PBEsol": 0.0}, {"member": "Bi", "r²SCAN+rVV10": 0.05, "RPBE": 0.03, "PBEsol": 0.08}, {"member": "Co", "r²SCAN+rVV10": 0.02, "RPBE": -0.08}, {"member": "Cu", "r²SCAN+rVV10": 0.09, "RPBE": 0.04, "PBEsol": 0.1}, {"member": "Fe", "r²SCAN+rVV10": 0.17, "RPBE": 0.09}, {"member": "In", "r²SCAN+rVV10": 0.17, "RPBE": 0.12, "PBEsol": 0.22}, {"member": "Ir", "r²SCAN+rVV10": -0.16, "RPBE": -0.19, "PBEsol": -0.09}, {"member": "Mg", "r²SCAN+rVV10": -0.05, "RPBE": -0.02, "PBEsol": -0.02}, {"member": "Mn", "r²SCAN+rVV10": 0.07, "RPBE": 0.08, "PBEsol": 0.17}, {"member": "Mo", "r²SCAN+rVV10": 0.37, "RPBE": 0.32, "PBEsol": 0.43}, {"member": "Nb", "note": "Its own record lists doubts.", "r²SCAN+rVV10": 0.42, "RPBE": 0.48, "PBEsol": 0.57}, {"member": "Ni", "r²SCAN+rVV10": 0.07, "RPBE": 0.03}, {"member": "Pd", "note": "Its own record lists doubts.", "r²SCAN+rVV10": 0.03, "RPBE": -0.02, "PBEsol": 0.05}, {"member": "Pt", "note": "Its own record lists doubts.", "r²SCAN+rVV10": -0.05, "RPBE": -0.1, "PBEsol": -0.01}, {"member": "Re", "r²SCAN+rVV10": 0.06, "RPBE": 0.02, "PBEsol": 0.14}, {"member": "Rh", "r²SCAN+rVV10": -0.06, "RPBE": -0.09, "PBEsol": -0.02}, {"member": "Ru", "r²SCAN+rVV10": -0.13, "RPBE": -0.15, "PBEsol": -0.07}, {"member": "Sb", "r²SCAN+rVV10": -0.01, "RPBE": -0.03, "PBEsol": 0.03}, {"member": "Sn", "note": "Its own record lists doubts.", "r²SCAN+rVV10": 0.24, "RPBE": 0.2, "PBEsol": 0.28}, {"member": "Ti", "r²SCAN+rVV10": 0.22, "RPBE": 0.29, "PBEsol": 0.35}, {"member": "W", "r²SCAN+rVV10": 0.47, "RPBE": 0.39, "PBEsol": 0.51}, {"member": "Zn", "r²SCAN+rVV10": 0.07, "RPBE": 0.0, "PBEsol": 0.09}], "agreement": {"margin": 0.04, "RPBE against r²SCAN+rVV10": {"on_each_member's_sign": {"agree": 13, "disagree": 0, "too_close_to_tell": 11}, "on_each_pair's_order": {"agree": 218, "disagree": 2, "too_close_to_tell": 56}, "mean_difference": -0.0317, "mean_absolute_difference_as_percent_of_the_mean_size": 33.7, "mean_absolute_difference_in_changes_between_members_as_percent_of_their_mean_size": 23.9}, "PBEsol against r²SCAN+rVV10": {"on_each_member's_sign": {"agree": 14, "disagree": 0, "too_close_to_tell": 7}, "on_each_pair's_order": {"agree": 176, "disagree": 1, "too_close_to_tell": 33}, "mean_difference": 0.0524, "mean_absolute_difference_as_percent_of_the_mean_size": 36.7, "mean_absolute_difference_in_changes_between_members_as_percent_of_their_mean_size": 19.2}}}, {"quantity": "energy per atom over the bulk metal, in eV", "methods_and_checks": ["Slab DFT in our DFT code, on the lowest flat and heaped clusters that a search with learned potentials and DFT found. Each semilocal method relaxed those, and any hybrid's or VASP's values are single points. A positive binding is a gain. One that breaks or much stretches a bond of the slab counts as reacted, and is used only where no other was found, or where most clusters react. A cluster is heaped if an atom sits on top of others, or stands over 1.2 Å above one and clearly further from the slab, so an upright one counts. Any other is called flat, and can be tilted, puckered or even three-dimensional. Either may be a saddle. This method missed our own marks against measurements. In r²SCAN+rVV10, dimers' binding on metals had a median error of 47% (0.09 eV; always guessing the measured median gives 34%), too strong in 6 of 14, with the right sign in 10 of 11 changes over 0.1 eV. Lone atoms' binding, nearly all on metals, had a median error of 26% (0.53 eV; always guessing the measured median gives 15%), too strong in 21 of 26, with the right sign in 48 of 62 changes over 0.1 eV. Whether the flat cluster of six is the lower gave the observed wetting in 50 of 59 pairs, and wrongly said 'wets' in 9 and 'does not wet' in 0, while guessing that metals alone are wetted gets 50. No nitride, silica or passivated face was among these. The search can miss a form's lowest cluster, and the slab, its mesh or a sheet's cell can be too small. A search of twice the effort from another seed, on 25 random pairs whose surface mostly stays intact, ended over 0.1 eV lower for 8 of 129 structures and as much higher for 1 (by at most 1.2 eV, or 11% of that one's binding against free atoms). It found 6 forms that the first hadn't, and missed 3. With a denser mesh (and a metal one layer thicker) or a wider sheet, the binding per atom of 12 clusters of four against free atoms moved by at most 0.09 eV (2%). Heaped less flat moved by at most 0.11 eV (10% of its mean size), but for one case whose new search missed the lowest heap, by 2.0 eV."], "members": [{"member": "Ag", "r²SCAN+rVV10": -0.3, "RPBE": -0.54, "PBEsol": -0.3}, {"member": "Al", "r²SCAN+rVV10": -0.47, "RPBE": -0.37, "PBEsol": -0.35}, {"member": "Au", "r²SCAN+rVV10": -0.91, "RPBE": -1.14, "PBEsol": -0.85}, {"member": "Co", "r²SCAN+rVV10": 0.23, "RPBE": 0.06}, {"member": "Cu", "r²SCAN+rVV10": -0.04, "RPBE": -0.26, "PBEsol": -0.02}, {"member": "Fe", "r²SCAN+rVV10": 0.36, "RPBE": 0.2}, {"member": "Ir", "r²SCAN+rVV10": -0.69, "RPBE": -0.89, "PBEsol": -0.48}, {"member": "Mg", "r²SCAN+rVV10": -0.49, "RPBE": -0.36, "PBEsol": -0.41}, {"member": "Mo", "r²SCAN+rVV10": 0.77, "RPBE": 0.63, "PBEsol": 0.86}, {"member": "Nb", "note": "Its own record lists doubts.", "r²SCAN+rVV10": 0.53, "RPBE": 0.46, "PBEsol": 0.63}, {"member": "Ni", "r²SCAN+rVV10": -0.18, "RPBE": -0.44}, {"member": "Pd", "note": "Its own record lists doubts.", "r²SCAN+rVV10": -1.05, "RPBE": -1.26, "PBEsol": -0.98}, {"member": "Pt", "note": "Its own record lists doubts.", "r²SCAN+rVV10": -1.41, "RPBE": -1.59, "PBEsol": -1.23}, {"member": "Re", "r²SCAN+rVV10": 0.9, "RPBE": 0.71, "PBEsol": 1.03}, {"member": "Rh", "r²SCAN+rVV10": -0.91, "RPBE": -1.08, "PBEsol": -0.72}, {"member": "Ru", "r²SCAN+rVV10": -0.1, "RPBE": -0.28, "PBEsol": 0.11}, {"member": "Ti", "r²SCAN+rVV10": 0.05, "RPBE": 0.09, "PBEsol": 0.14}, {"member": "W", "r²SCAN+rVV10": 1.39, "RPBE": 1.18, "PBEsol": 1.4}, {"member": "Zn", "r²SCAN+rVV10": -0.36, "RPBE": -0.44, "PBEsol": -0.3}], "agreement": {"margin": 0.04, "RPBE against r²SCAN+rVV10": {"on_each_member's_sign": {"agree": 18, "disagree": 0, "too_close_to_tell": 1}, "on_each_pair's_order": {"agree": 159, "disagree": 7, "too_close_to_tell": 5}, "mean_difference": -0.139, "mean_absolute_difference_as_percent_of_the_mean_size": 28.5, "mean_absolute_difference_in_changes_between_members_as_percent_of_their_mean_size": 14.1}, "PBEsol against r²SCAN+rVV10": {"on_each_member's_sign": {"agree": 14, "disagree": 1, "too_close_to_tell": 1}, "on_each_pair's_order": {"agree": 115, "disagree": 1, "too_close_to_tell": 4}, "mean_difference": 0.101, "mean_absolute_difference_as_percent_of_the_mean_size": 15.6, "mean_absolute_difference_in_changes_between_members_as_percent_of_their_mean_size": 8.8}}}, {"quantity": "heaped less flat, for the whole cluster (positive if flat is lower), in eV", "methods_and_checks": ["Slab DFT in our DFT code, on the lowest flat and heaped clusters that a search with learned potentials and DFT found. Each semilocal method relaxed those, and any hybrid's or VASP's values are single points. A positive binding is a gain. One that breaks or much stretches a bond of the slab counts as reacted, and is used only where no other was found, or where most clusters react. A cluster is heaped if an atom sits on top of others, or stands over 1.2 Å above one and clearly further from the slab, so an upright one counts. Any other is called flat, and can be tilted, puckered or even three-dimensional. Either may be a saddle. This method missed our own marks against measurements. In r²SCAN+rVV10, dimers' binding on metals had a median error of 47% (0.09 eV; always guessing the measured median gives 34%), too strong in 6 of 14, with the right sign in 10 of 11 changes over 0.1 eV. Lone atoms' binding, nearly all on metals, had a median error of 26% (0.53 eV; always guessing the measured median gives 15%), too strong in 21 of 26, with the right sign in 48 of 62 changes over 0.1 eV. Whether the flat cluster of six is the lower gave the observed wetting in 50 of 59 pairs, and wrongly said 'wets' in 9 and 'does not wet' in 0, while guessing that metals alone are wetted gets 50. No nitride, silica or passivated face was among these. The search can miss a form's lowest cluster, and the slab, its mesh or a sheet's cell can be too small. A search of twice the effort from another seed, on 25 random pairs whose surface mostly stays intact, ended over 0.1 eV lower for 8 of 129 structures and as much higher for 1 (by at most 1.2 eV, or 11% of that one's binding against free atoms). It found 6 forms that the first hadn't, and missed 3. With a denser mesh (and a metal one layer thicker) or a wider sheet, the binding per atom of 12 clusters of four against free atoms moved by at most 0.09 eV (2%). Heaped less flat moved by at most 0.11 eV (10% of its mean size), but for one case whose new search missed the lowest heap, by 2.0 eV."], "members": [{"member": "Au", "r²SCAN+rVV10": 1.92, "RPBE": 1.49, "PBEsol": 1.79}, {"member": "Cu", "r²SCAN+rVV10": 1.92, "RPBE": 1.57, "PBEsol": 1.82}, {"member": "In", "r²SCAN+rVV10": 1.05, "RPBE": 0.67, "PBEsol": 1.08}, {"member": "Ir", "r²SCAN+rVV10": 3.95, "RPBE": 3.55, "PBEsol": 3.78}], "agreement": {"margin": 0.05, "all methods": {"on_each_member's_sign": {"agree": 4, "disagree": 0}, "on_each_pair's_order": {"agree": 5, "disagree": 0, "too_close_to_tell": 1}}, "RPBE against r²SCAN+rVV10": {"on_each_member's_sign": {"agree": 4, "disagree": 0}, "on_each_pair's_order": {"agree": 5, "disagree": 0, "too_close_to_tell": 1}, "mean_difference": -0.39, "mean_absolute_difference_as_percent_of_the_mean_size": 17.6, "mean_absolute_difference_in_changes_between_members_as_percent_of_their_mean_size": 3.0}, "PBEsol against r²SCAN+rVV10": {"on_each_member's_sign": {"agree": 4, "disagree": 0}, "on_each_pair's_order": {"agree": 5, "disagree": 0, "too_close_to_tell": 1}, "mean_difference": -0.0925, "mean_absolute_difference_as_percent_of_the_mean_size": 4.9, "mean_absolute_difference_in_changes_between_members_as_percent_of_their_mean_size": 7.2}}}]}